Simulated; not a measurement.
{"formula": "Cs3Eu2I2Br5", "space_group": "I4/mmm", "property": "magnetic ground state among collinear orders", "method": {"name": "r²SCAN+rVV10", "program": "dft", "known_error": "On compounds whose moments are Eu's in our tests, it told rightly whether a magnet has a net moment or is an antiferromagnet in 40 of 65, gave a net moment to 25 of the 51 antiferromagnets, and gave moments to all 6 that have no magnetic order. Its competing phases and elements may have used any of our builds. Put on one zero, their energies agreed within 0.13 meV per atom in nine of ten, but about one magnetic run in fifty ended in another state."}, "notes": ["The moments are spins alone, and a site's is that within a sphere whose radius is about 0.4 of its atom's shortest bond.", "The values with spin–orbit coupling rest on a further run, with no atom moved and the spins started along c. All the others leave it out.", "r²SCAN can make the volume of a compound of divalent Eu 5% too small.", "r²SCAN puts europium's filled 4f states too high, so the real gap may be much wider than r²SCAN's.", "With spin–orbit coupling a gap in r²SCAN+rVV10 is usually too narrow, so it needn't be nearer the real one than the gap without."], "caution": "Some of these results are doubtful; see the notes after them.", "structure": {"cell": {"a": 5.844, "c": 30.574}, "sites": [["Cs", "2a", 0, 0, 0], ["Cs", "4e", 0, 0, 0.1756], ["Eu", "4e", 0, 0, 0.4032], ["I", "4e", 0, 0, 0.2994], ["Br", "2b", 0, 0, 0.5], ["Br", "8g", 0, 0.5, 0.0916]], "relaxed_in": "r²SCAN+rVV10", "starting_structure": "a guess, made by putting other elements into another crystal's structure, and relaxing or resizing it with learned potentials"}, "values": {"magnetic_order": "ferromagnetic", "kind_of_order_is_decided_in_this_method": false, "net_moment_μB_per_formula_unit": 14.0, "magnetisation_T": 0.31, "site_moments_μB": {"Eu": 6.87}, "with_spin_orbit": {"sizes_of_spin_moments_μB": {"Eu": 6.85}, "net_spin_moment_μB_per_formula_unit": 13.96}, "without_it_on_the_same_k_points": {"sizes_of_spin_moments_μB": {"Eu": 6.87}, "net_spin_moment_μB_per_formula_unit": 14.0}, "list_of_orders": [{"order": "parallel spins", "energy_meV_per_magnetic_atom": 0}, {"order": "spins opposed in none of the Eu–Eu pairs at 5.84 Å, none at 5.92 Å and all at 10.24 Å", "energy_meV_per_magnetic_atom": 0.0}, {"order": "spins opposed in none of the Eu–Eu pairs at 5.84 Å, all at 5.92 Å and none at 10.24 Å", "energy_meV_per_magnetic_atom": 0.3}, {"order": "spins opposed in none of the Eu–Eu pairs at 5.84 Å, all at 5.92 Å and all at 10.24 Å", "energy_meV_per_magnetic_atom": 0.3}, {"order": "spins opposed in all of the Eu–Eu pairs at 5.84 Å, all at 5.92 Å and half at 10.24 Å", "energy_meV_per_magnetic_atom": 1.5}]}, "ground_state": {"method": "r²SCAN+rVV10", "program": "dft", "energy_above_hull_meV_per_atom": 30}, "notes_on_the_results": {"notes": ["By their coarse meshes of k-points, the list's energies can be several meV off.", "The magnetic order is undecided, since the lowest states are too close to rank with confidence. One of them has opposed spins and no net moment, and the values are for another. The pairs that Br bridges at over 140° are Eu–Br–Eu at 5.84 Å (174°) and 5.92 Å (180°).", "This is the lowest state found from nine collinear starts. The list's distances and energies, per Eu, are from rougher runs with fewer k-points, on the structure relaxed from parallel spins. With the full k-points, and relaxed only where that promised a gain, the best other state lies within 0.1 meV per Eu of it. In the rougher runs, an opposed order at +1.5 meV per Eu has a gap in r²SCAN+rVV10 that is 0.21 eV wider than parallel spins'. The list leaves out further states, from +0.8 up."]}}